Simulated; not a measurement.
{"formula": "Ba2Cm(BO3)2Cl", "space_group": "P2_1/m", "property": "altermagnetism and spin splitting", "method": {"name": "r²SCAN", "program": "dft", "known_error": "Its classing of a given order agreed with a second analysis for all 137 antiferromagnets in our tests, so it is as sure as the calculated order and structure."}, "notes": ["In the calculated order, spins are opposed in all of the Cm–Cm pairs at 3.84 Å and in none at 5.36 Å. The real crystal's pattern can be another.", "The values leave out spin–orbit coupling.", "The remaining notes are on the crystal's structure and ground state.", "Nearly all the compounds of Cm from which the hull is built are copies of like elements' compounds, so a missing competing phase is likelier than usual.", "The gap in r²SCAN is typically 20 to 30% too narrow, by our tests.", "With spin–orbit coupling a gap in r²SCAN is usually too narrow, so it needn't be nearer the real one than the gap without.", "r²SCAN can choose the wrong magnetic order, or give one to a crystal that really has none."], "values": {"is_altermagnet": false, "largest_spin_moment_within_a_sphere_μB": 6.39}, "structure": {"cell": {"a": 6.533, "b": 5.361, "c": 11.484, "beta": 95.65}, "sites": [["Ba", "2e", 0.0958, 0.25, 0.2118], ["Ba", "2e", 0.3396, 0.25, 0.5718], ["Cm", "2e", 0.3455, 0.25, 0.9093], ["B", "2e", 0.6263, 0.25, 0.2814], ["B", "2e", 0.7898, 0.25, 0.9215], ["O", "2e", 0.4741, 0.25, 0.3556], ["O", "2e", 0.9876, 0.25, 0.8968], ["O", "4f", 0.2868, 0.5304, 0.7538], ["O", "4f", 0.3199, 0.5305, 0.0694], ["Cl", "2e", 0.8484, 0.25, 0.5829]], "relaxed_in": "r²SCAN", "starting_structure": "a guess, made by putting other elements into another crystal's structure, with its cell estimated from like compounds, by learned potentials and a fit to DFT's volumes"}, "ground_state": {"method": "r²SCAN", "program": "dft", "energy_above_hull_meV_per_atom": 0, "magnetic_order": "antiferromagnetic"}, "notes_on_the_results": {"notes": ["It isn't an altermagnet, since an inversion takes one spin's atoms to the other's, which makes the two spins' bands the same at every k-point. None of the orders that were searched is one."]}}